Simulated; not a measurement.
{"formula": "Fr3P", "space_group": "P6_3/mmc", "property": "electric field gradients and quadrupole couplings", "method": {"name": "r²SCAN+rVV10", "program": "dft", "known_error": "In our tests on 74 crystals, 83 quadrupole couplings of various elements lay typically 10% from the measured ones, and within 25% four times in five, though small ones can be far off."}, "notes": ["The gradients are for atoms at rest. Vzz is the tensor's principal value of largest size. A site's number counts its element's sites in the structure's order.", "We haven't compared a gradient at Fr1 and Fr2 with measurement, so the known error doesn't cover it.", "The values leave out spin–orbit coupling.", "The remaining notes are on the crystal's structure and ground state.", "Nearly all the compounds of Fr from which the hull is built are copies of like elements' compounds, so a missing competing phase is likelier than usual."], "caution": "Some of these results are doubtful; see the notes after them.", "structure": {"cell": {"a": 6.282, "c": 11.236}, "sites": [["Fr", "2b", 0, 0, 0.25], ["Fr", "4f", "1/3", "2/3", 0.5786], ["P", "2c", "1/3", "2/3", 0.25]], "relaxed_in": "r²SCAN+rVV10", "starting_structure": "a guess, made by putting other elements into another crystal's structure, with its cell estimated from like compounds, by learned potentials and a fit to DFT's volumes"}, "values": {"sites": {"Fr1": {"Vzz_1e21_V_per_m2": 40.7, "asymmetry": 0.0, "Vzz_axis": "along c"}, "Fr2": {"Vzz_1e21_V_per_m2": -18.2, "asymmetry": 0.0, "Vzz_axis": "along c (along its bonds to Fr and P)"}, "P": {"Vzz_1e21_V_per_m2": 0.3, "asymmetry": 0.0}}}, "ground_state": {"method": "r²SCAN+rVV10", "program": "dft", "energy_above_hull_meV_per_atom": 26, "magnetic_order": "none"}, "notes_on_the_results": {"notes": ["At P, a coarser mesh of k-points may change the gradient by up to a quarter, or by 0.04 × 10²¹ V/m² where it is small.", "The remaining notes are on the crystal's structure and ground state.", "Another structure of this formula, one built by analogy with a form of Cs₃As, in space group P6_3cm, lies 19 meV per atom below the crystal.", "The ground state's bands, in r²SCAN+rVV10, touch or overlap only slightly, and that functional can close a real gap.", "Spin–orbit coupling takes the ground state's density of states at the Fermi level from 0.15 to 0.00 per eV per atom."]}, "run_times": {"this_property": ["r²SCAN+rVV10 single point with electric field gradients, 2 runs (8 atoms): 23 s (600 k-points) and 25 s (1,352 k-points) on 16 vCPUs (Intel Xeon)."]}}